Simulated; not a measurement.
{"material": "I4/mmm Pt₂Si(100) on R-3m CuFeO₂(01-12)", "family": "metals on semiconductors and insulators", "design": {"substrate": "CuFeO2", "film": "Pt2Si", "fit": 1}, "method": "One abrupt interface between two stoichiometric slabs in vacuum, at 0 K, with the film strained to the substrate. Indices are on the axes of each space group's standard setting. Each crystal was relaxed beforehand in r²SCAN+rVV10 in VASP. The learned potential PET-MAD ranked its faces and endings, and with D3 chose the arrangement, and but for magnetic metals and some other magnets set the film's thinning and inner displacements and each slab's far face, which DFT holds as they are. r²SCAN+rVV10 in our DFT code (PAW, 480 eV, dipole correction) relaxed up to 6 Å on each side of the interface, and the same atoms of each slab alone, for up to three pairs of endings. The values are those of the pair with the highest work of separation less the cost of its two cuts, which is the potential's less what the bare slabs gain in DFT. Band edges are those of the unstrained bulk crystals in HSE06, plus any spin–orbit shift from r²SCAN in VASP, lined up by the atoms' potentials in each slab's middle, and followed to the interface along any field there.", "check_against_measurements": {"summary": "The barriers were compared with published measurements on 249 pairs, whatever face was measured and with a pair's two barriers related by its measured gap, and were 0.45 eV off for electrons and 0.53 for holes (root mean square), with the largest misses on wide gaps. Their differences between two substrates under one metal beat predicting none, though for electrons only narrowly without the gaps of over 5 eV, but those between two metals on one substrate didn't: they were 0.44 eV off against 0.38, though 70% of those measured at 0.2 eV or more had the right sign. The works were compared with those of 62 pairs, mostly from liquid drops on ceramics or glass and then raised by 28% (the median by which the solid metals' calculated surface energies exceed their liquids' measured surface tensions), and were 0.76 J/m² too high on average, most of all on nitrides, SiC and diamond, and their differences were worse than predicting none (1.04 against 0.54 J/m²). The dipole is unchecked. Where two metals' barriers were calculated to differ by 0.65 eV or more, the measured difference was typically a third of that, so a ranking of metals is the calculation's, and may not hold in real contacts. The 25 electron barriers that were calculated at 0.6 eV or less, with 1.5 eV or more for holes, were 0.5 eV too low on average. About a fifth of the library was added after this comparison: most of its magnets, ordered alloys and semimetals, every crystal of over 24 atoms, and those with Pr, Nd or a noble gas. Eleven electron barriers with those metals, seven of them Cr's, were then 0.77 eV off, or 0.43 without Cr on BN, which was 2.2 eV too low. Three more were stopped unfinished.", "properties": {"electron barrier": {"bar": "missed, with an error in a change of substrate of 0.63 eV, against a bar of 0.40 and 1.31 for predicting no change", "least_change_taken_as_resolved": "0.65 eV"}, "hole barrier": {"bar": "missed, with an error in a change of substrate of 0.80 eV, against a bar of 0.40 and 1.71 for predicting no change", "least_change_taken_as_resolved": "0.8 eV"}}, "failed": {"a barrier's change between two metals on one substrate": "an error of 0.44 eV, against a bar of 0.40 and 0.38 for predicting no change", "work of separation": "an error in a change of 1.04 J/m², against a bar of 0.45 and 0.54 for predicting no change"}}, "known_limit": "Against measurements of liquid metals on crystals with a gap, this method's works of separation did worse than predicting no change. They are those of ideal, clean faces, and can be many times the measured ones, above all on diamond, SiC and nitrides. Our DFT code often warns that a k-mesh, which is shifted off Γ, lacks the crystal's symmetry. For 107 bulk crystals with that warning, the HSE06 gaps were within 0.1 eV of VASP's. Its effect on the slabs is untested.", "warnings": ["HSE06 can miss a magnet's gap by over 1 eV. It makes those of iron(III)'s and chromium(III)'s oxides too wide, and those of manganese(II)'s compounds too narrow.", "Nothing tests how far the two crystals would react in time, or whether this interface could be grown. Other faces, endings or oxygen contents can give very different values."], "substrate": {"formula": "CuFeO2", "space_group": "R-3m", "lattice_lengths_A": [3.002, 3.002, 17.233], "face": "(01-12)", "cells_in_the_ending": 1, "outer_planes_before_relaxing": "O₂, Cu₂Fe₂ at 0.5 Å, O₂ at 1.1 Å, O₂ at 2.5 Å", "on_the_relaxed_bare_face": "each element's outermost atom lies at a depth of 0.0 Å for O, 0.5 Å for Fe and 0.6 Å for Cu", "hse06_gap_eV": 1.72, "r2scan_rvv10_gap_without_spin_orbit_coupling_eV": 0.54, "spin_orbit_coupling_included": false, "bare_ionisation_energy_eV": 5.77, "bare_electron_affinity_eV": 4.05}, "film": {"formula": "Pt2Si", "space_group": "I4/mmm", "lattice_lengths_A": [3.938, 3.938, 5.954], "face": "(100)", "cells_in_the_ending": 1, "outer_planes_before_relaxing": "Pt₂Si, Pt₂Si at 2.0 Å", "on_the_relaxed_bare_face": "each element's outermost atom lies at a depth of 0.0 Å for Si and 0.1 Å for Pt", "note": "The lattice lengths are the unstrained crystal's, and the bare levels the strained film's.", "bare_work_function_eV": 5.36}, "fit": "3 cells of Pt₂Si(100) on 2 of CuFeO₂(01-12), with [001] along [2-1-10], in 72.0 Å² and 198 atoms; the film is strained by +1.6% and +0.8% in the plane and −1.5% along its normal", "values": {"electron_barrier_eV": 0.95, "hole_barrier_eV": 0.76, "work_of_separation_J_per_m2": 1.32, "shortest_distance_across_A": 1.72, "interface_dipole_eV": 0.35}, "standard_errors": {}, "definitions": {"electron_barrier_eV": "The substrate's conduction edge less the Fermi level.", "hole_barrier_eV": "The Fermi level less the substrate's valence edge.", "work_of_separation_J_per_m2": "The energy to part the interface into two relaxed slabs, with the film still strained.", "shortest_distance_across_A": "The shortest distance between an atom of the substrate and one of the film.", "interface_dipole_eV": "How far joining raises the film's levels against the substrate's, from where a common vacuum level puts them."}, "search": ["the learned potential PET-MAD, with D3's dispersion, relaxed 32 placings, and has a work of separation of 1.38 J/m² for this one", "CuFeO₂ ends, before relaxing and in one cell of its face, in O₂, Cu₂Fe₂ at 0.5 Å, O₂ at 1.1 Å, O₂ at 2.5 Å", "Pt₂Si ends, before relaxing and in one cell of its face, in Pt₂Si, Pt₂Si at 2.0 Å", "the potential has no spin, and was given Ga in place of Fe"], "other_endings": [], "bonding": "shortest distance across 1.72 Å (Si–O, the film's atom first); contacts within 1.17 times their covalent radii and 0.7 Å of both atoms' shortest: Si–O 1.4 per nm² at 1.72 Å, Si–Cu 2.8 per nm² at 2.26–2.84 Å, Pt–Cu 11.1 per nm² at 2.59–2.91 Å, Pt–Fe 5.6 per nm² at 2.63–2.76 Å", "magnetism": ["bulk CuFeO₂ is antiferromagnetic, with 4.1 µB on Fe, which came lowest from 4 collinear starts in VASP's r²SCAN before it was relaxed, though another nearly ties with it; longer and non-collinear orders weren't tried, and the real crystal's may differ", "in our DFT code's spheres, which differ from VASP's, its magnetic atoms nearest the interface have 3.6 to 3.7 µB on Fe, against 3.7 µB on Fe at the bare face; inside the slab they have 3.9 µB on Fe", "CuFeO₂'s cells are counted as magnetic ones, and its slab's moments needn't cancel", "CuFeO₂'s edges leave out spin–orbit coupling", "with spins started as in the bulk, the joined cell has 0.4 µB, and its parts 0.0"], "moments_of_the_structures_atoms_bohr_magnetons": [-0.3, 0.3, -0.01, 3.73, 0.01, -3.73, -0.27, 0.27, -0.33, 0.33, 0.01, 3.88, -0.01, -3.88, -0.3, 0.3, -0.3, 0.3, 0.0, 3.86, -0.0, -3.86, -0.29, 0.29, -0.29, 0.29, -0.0, 3.9, -0.0, -3.9, -0.3, 0.3, -0.3, 0.3, 0.0, 3.9, -0.0, -3.9, -0.3, 0.29, -0.3, 0.3, 0.0, 3.9, -0.0, -3.9, -0.3, 0.3, -0.29, 0.29, -0.0, 3.89, -0.0, -3.9, -0.29, 0.31, -0.29, 0.28, -0.0, 3.86, 0.0, -3.85, -0.28, 0.32, -0.26, 0.23, -0.01, 3.66, -0.0, -3.66, -0.07, 0.28, -0.3, 0.3, -0.01, 3.73, 0.01, -3.73, -0.27, 0.27, -0.33, 0.33, 0.01, 3.88, -0.01, -3.88, -0.3, 0.3, -0.3, 0.3, 0.0, 3.86, -0.0, -3.86, -0.29, 0.29, -0.29, 0.29, -0.0, 3.9, -0.0, -3.9, -0.3, 0.3, -0.3, 0.3, 0.0, 3.9, -0.0, -3.9, -0.3, 0.29, -0.3, 0.3, 0.0, 3.9, -0.0, -3.9, -0.29, 0.3, -0.29, 0.29, 0.0, 3.89, -0.0, -3.9, -0.3, 0.31, -0.29, 0.27, -0.0, 3.86, 0.0, -3.86, -0.28, 0.32, -0.33, 0.25, -0.01, 3.69, 0.01, -3.62, -0.25, 0.28, -0.0, -0.0, 0.0, 0.0, 0.0, 0.0, 0.01, 0.01, 0.0, 0.01, 0.01, 0.0, -0.0, -0.0, -0.0, 0.05, 0.06, 0.0, 0.0, 0.0, -0.0, -0.0, -0.0, 0.0, -0.0, -0.0, -0.0, -0.01, -0.01, 0.0, 0.0, 0.0, 0.01, -0.08, -0.08, 0.0, -0.0, -0.0, 0.0, 0.0, 0.0, -0.0, -0.01, -0.01, -0.0, -0.0, 0.0, -0.0, 0.01, 0.01, -0.0, -0.0, 0.0, -0.0], "structure": {"cell_A": [[6.003, 0.0, 0.0], [0.0, 12.0, 0.0], [0.0, 0.0, 46.08]], "symbols": "O O Cu Fe Cu Fe O O O O Cu Fe Cu Fe O O O O Cu Fe Cu Fe O O O O Cu Fe Cu Fe O O O O Cu Fe Cu Fe O O O O Cu Fe Cu Fe O O O O Cu Fe Cu Fe O O O O Cu Fe Cu Fe O O O O Cu Fe Cu Fe O O O O Cu Fe Cu Fe O O O O Cu Fe Cu Fe O O O O Cu Fe Cu Fe O O O O Cu Fe Cu Fe O O O O Cu Fe Cu Fe O O O O Cu Fe Cu Fe O O O O Cu Fe Cu Fe O O O O Cu Fe Cu Fe O O O O Cu Fe Cu Fe O O Pt Pt Si Pt Pt Si Pt Pt Si Pt Pt Si Pt Pt Si Pt Pt Si Pt Pt Si Pt Pt Si Pt Pt Si Pt Pt Si Pt Pt Si Pt Pt Si Pt Pt Si Pt Pt Si Pt Pt Si Pt Pt Si Pt Pt Si Pt Pt Si", "substrate_atoms": 144, "positions_from_the_learned_potential_A": [[1.5, 4.73, 6.9], [1.5, 10.73, 6.9], [1.5, 8.95, 7.46], [3.0, 11.74, 7.46], [1.5, 2.95, 7.46], [3.0, 5.74, 7.46], [1.5, 7.11, 7.83], [1.5, 1.11, 7.83], [3.0, 5.5, 9.37], [3.0, 11.5, 9.37], [3.0, 9.72, 9.87], [1.5, 0.74, 9.8], [3.0, 3.72, 9.87], [1.5, 6.73, 9.8], [3.0, 7.93, 10.33], [3.0, 1.93, 10.33], [1.5, 6.24, 11.72], [1.5, 0.24, 11.72], [1.5, 10.49, 12.25], [3.0, 1.5, 12.25], [1.5, 4.49, 12.25], [3.0, 7.49, 12.25], [1.5, 8.75, 12.78], [1.5, 2.75, 12.78], [3.0, 6.99, 14.21], [3.0, 0.99, 14.21], [3.0, 11.25, 14.74], [1.5, 2.25, 14.74], [3.0, 5.25, 14.74], [1.5, 8.25, 14.74], [3.0, 9.5, 15.26], [3.0, 3.5, 15.26], [1.5, 7.74, 16.7], [1.5, 1.74, 16.7], [1.5, 12.0, 17.23], [3.0, 3.0, 17.23], [1.5, 6.0, 17.23], [3.0, 9.0, 17.23], [1.5, 10.25, 17.75], [1.5, 4.25, 17.75], [3.0, 8.49, 19.19], [3.0, 2.49, 19.19], [3.0, 0.75, 19.72], [1.5, 3.75, 19.72], [3.0, 6.75, 19.72], [1.5, 9.75, 19.72], [3.0, 11.0, 20.24], [3.0, 5.0, 20.24], [1.5, 9.24, 21.68], [1.5, 3.24, 21.68], [1.5, 1.5, 22.2], [3.0, 4.5, 22.2], [1.5, 7.5, 22.2], [3.0, 10.5, 22.2], [1.5, 11.71, 22.68], [1.5, 5.69, 22.67], [3.0, 10.05, 24.11], [3.0, 4.02, 24.13], [3.02, 2.23, 24.54], [1.5, 5.27, 24.64], [3.03, 8.23, 24.43], [1.5, 11.29, 24.63], [3.02, 0.49, 25.09], [3.02, 6.46, 24.96], [1.51, 10.98, 26.53], [1.49, 5.02, 26.6], [1.48, 3.25, 27.18], [5.98, 6.45, 26.93], [1.74, 9.38, 27.56], [5.91, 0.1, 27.05], [1.48, 1.39, 27.58], [1.51, 7.6, 26.97], [4.5, 4.73, 6.9], [4.5, 10.73, 6.9], [4.5, 8.95, 7.46], [6.0, 11.74, 7.46], [4.5, 2.95, 7.46], [6.0, 5.74, 7.46], [4.5, 7.11, 7.83], [4.5, 1.11, 7.83], [0.0, 5.5, 9.37], [0.0, 11.5, 9.37], [0.0, 9.72, 9.87], [4.5, 0.74, 9.8], [0.0, 3.72, 9.87], [4.5, 6.73, 9.8], [0.0, 7.93, 10.33], [0.0, 1.93, 10.33], [4.5, 6.24, 11.72], [4.5, 0.24, 11.72], [4.5, 10.49, 12.25], [6.0, 1.5, 12.25], [4.5, 4.49, 12.25], [6.0, 7.49, 12.25], [4.5, 8.75, 12.78], [4.5, 2.75, 12.78], [6.0, 6.99, 14.21], [6.0, 0.99, 14.21], [6.0, 11.25, 14.74], [4.5, 2.25, 14.74], [6.0, 5.25, 14.74], [4.5, 8.25, 14.74], [6.0, 9.5, 15.26], [6.0, 3.5, 15.26], [4.5, 7.74, 16.7], [4.5, 1.74, 16.7], [4.5, 12.0, 17.23], [6.0, 3.0, 17.23], [4.5, 6.0, 17.23], [6.0, 9.0, 17.23], [4.5, 10.25, 17.75], [4.5, 4.25, 17.75], [6.0, 8.49, 19.19], [6.0, 2.49, 19.19], [6.0, 0.75, 19.72], [4.5, 3.75, 19.72], [6.0, 6.75, 19.72], [4.5, 9.75, 19.72], [6.0, 11.0, 20.24], [6.0, 5.0, 20.24], [4.5, 9.24, 21.68], [4.5, 3.24, 21.68], [4.5, 1.5, 22.2], [6.0, 4.5, 22.2], [4.5, 7.5, 22.2], [6.0, 10.5, 22.2], [4.51, 11.7, 22.69], [4.5, 5.68, 22.67], [0.01, 10.05, 24.11], [0.0, 4.02, 24.13], [5.99, 2.23, 24.53], [4.5, 5.23, 24.65], [5.98, 8.23, 24.43], [4.5, 11.22, 24.66], [6.0, 0.48, 25.09], [5.98, 6.46, 24.97], [4.5, 10.82, 26.57], [4.5, 5.02, 26.67], [4.48, 3.21, 27.26], [3.02, 6.43, 26.93], [4.7, 9.19, 28.18], [3.08, 0.11, 27.05], [4.49, 1.37, 27.4], [4.49, 7.67, 27.03], [3.03, 5.13, 39.11], [5.8, 5.13, 39.11], [4.41, 7.14, 39.18], [5.95, 7.13, 37.21], [2.87, 7.13, 37.21], [1.41, 5.14, 37.34], [2.92, 5.14, 35.31], [5.91, 5.14, 35.31], [4.41, 7.14, 35.31], [5.93, 7.13, 33.41], [2.88, 7.13, 33.41], [1.41, 5.12, 33.4], [2.96, 5.14, 31.52], [5.87, 5.14, 31.51], [4.4, 7.12, 31.43], [5.95, 7.12, 29.56], [2.85, 7.11, 29.56], [1.41, 5.18, 29.61], [3.03, 9.13, 39.11], [5.8, 9.13, 39.11], [4.41, 11.14, 39.18], [5.95, 11.13, 37.21], [2.87, 11.13, 37.21], [1.41, 9.14, 37.34], [2.92, 9.14, 35.31], [5.91, 9.14, 35.31], [4.41, 11.14, 35.31], [5.91, 11.17, 33.36], [2.91, 11.17, 33.36], [1.4, 9.16, 33.4], [2.97, 9.13, 31.53], [5.82, 9.14, 31.54], [4.41, 11.18, 31.32], [6.0, 11.08, 29.48], [2.85, 11.06, 29.45], [1.37, 9.1, 29.74], [3.03, 1.13, 39.11], [5.8, 1.13, 39.11], [4.41, 3.14, 39.18], [5.95, 3.13, 37.21], [2.87, 3.13, 37.21], [1.41, 1.14, 37.34], [2.92, 1.14, 35.31], [5.91, 1.14, 35.31], [4.41, 3.14, 35.31], [5.92, 3.11, 33.36], [2.91, 3.11, 33.36], [1.41, 1.14, 33.34], [2.92, 1.13, 31.36], [5.93, 1.14, 31.37], [4.43, 3.11, 31.34], [0.01, 3.23, 29.51], [2.87, 3.25, 29.51], [1.45, 1.16, 29.31]], "relaxed_positions_A": [[1.5, 4.73, 6.9], [1.5, 10.73, 6.9], [1.5, 8.95, 7.46], [3.0, 11.74, 7.46], [1.5, 2.95, 7.46], [3.0, 5.74, 7.46], [1.5, 7.11, 7.83], [1.5, 1.11, 7.83], [3.0, 5.5, 9.37], [3.0, 11.5, 9.37], [3.0, 9.72, 9.87], [1.5, 0.74, 9.8], [3.0, 3.72, 9.87], [1.5, 6.73, 9.8], [3.0, 7.93, 10.33], [3.0, 1.93, 10.33], [1.5, 6.24, 11.72], [1.5, 0.24, 11.72], [1.5, 10.49, 12.25], [3.0, 1.5, 12.25], [1.5, 4.49, 12.25], [3.0, 7.49, 12.25], [1.5, 8.75, 12.78], [1.5, 2.75, 12.78], [3.0, 6.99, 14.21], [3.0, 0.99, 14.21], [3.0, 11.25, 14.74], [1.5, 2.25, 14.74], [3.0, 5.25, 14.74], [1.5, 8.25, 14.74], [3.0, 9.5, 15.26], [3.0, 3.5, 15.26], [1.5, 7.74, 16.7], [1.5, 1.74, 16.7], [1.5, 12.0, 17.23], [3.0, 3.0, 17.23], [1.5, 6.0, 17.23], [3.0, 9.0, 17.23], [1.5, 10.25, 17.75], [1.5, 4.25, 17.75], [3.0, 8.49, 19.19], [3.0, 2.49, 19.19], [3.0, 0.75, 19.72], [1.5, 3.75, 19.72], [3.0, 6.75, 19.72], [1.5, 9.75, 19.72], [3.0, 11.0, 20.24], [3.0, 5.0, 20.24], [1.5, 9.24, 21.68], [1.5, 3.24, 21.68], [1.5, 1.5, 22.2], [3.0, 4.5, 22.2], [1.5, 7.5, 22.2], [3.0, 10.5, 22.2], [1.5, 11.75, 22.73], [1.5, 5.74, 22.7], [3.0, 9.98, 24.16], [3.0, 3.95, 24.18], [3.01, 2.2, 24.6], [1.51, 5.22, 24.69], [3.01, 8.2, 24.45], [1.51, 11.23, 24.72], [3.03, 0.49, 25.17], [3.04, 6.47, 24.99], [1.54, 10.89, 26.67], [1.49, 5.01, 26.72], [1.46, 3.24, 27.24], [6.05, 6.51, 26.96], [2.17, 9.33, 27.69], [5.92, 0.08, 27.13], [1.46, 1.39, 27.69], [1.58, 7.69, 26.93], [4.5, 4.73, 6.9], [4.5, 10.73, 6.9], [4.5, 8.95, 7.46], [6.0, 11.74, 7.46], [4.5, 2.95, 7.46], [6.0, 5.74, 7.46], [4.5, 7.11, 7.83], [4.5, 1.11, 7.83], [0.0, 5.5, 9.37], [0.0, 11.5, 9.37], [0.0, 9.72, 9.87], [4.5, 0.74, 9.8], [0.0, 3.72, 9.87], [4.5, 6.73, 9.8], [0.0, 7.93, 10.33], [0.0, 1.93, 10.33], [4.5, 6.24, 11.72], [4.5, 0.24, 11.72], [4.5, 10.49, 12.25], [6.0, 1.5, 12.25], [4.5, 4.49, 12.25], [6.0, 7.49, 12.25], [4.5, 8.75, 12.78], [4.5, 2.75, 12.78], [6.0, 6.99, 14.21], [6.0, 0.99, 14.21], [6.0, 11.25, 14.74], [4.5, 2.25, 14.74], [6.0, 5.25, 14.74], [4.5, 8.25, 14.74], [6.0, 9.5, 15.26], [6.0, 3.5, 15.26], [4.5, 7.74, 16.7], [4.5, 1.74, 16.7], [4.5, 12.0, 17.23], [6.0, 3.0, 17.23], [4.5, 6.0, 17.23], [6.0, 9.0, 17.23], [4.5, 10.25, 17.75], [4.5, 4.25, 17.75], [6.0, 8.49, 19.19], [6.0, 2.49, 19.19], [6.0, 0.75, 19.72], [4.5, 3.75, 19.72], [6.0, 6.75, 19.72], [4.5, 9.75, 19.72], [6.0, 11.0, 20.24], [6.0, 5.0, 20.24], [4.5, 9.24, 21.68], [4.5, 3.24, 21.68], [4.5, 1.5, 22.2], [6.0, 4.5, 22.2], [4.5, 7.5, 22.2], [6.0, 10.5, 22.2], [4.5, 11.75, 22.73], [4.51, 5.73, 22.7], [0.01, 9.99, 24.16], [0.02, 3.95, 24.18], [6.02, 2.2, 24.61], [4.51, 5.16, 24.73], [6.0, 8.2, 24.44], [4.51, 11.18, 24.7], [6.0, 0.49, 25.17], [5.99, 6.48, 24.98], [4.52, 10.75, 26.73], [4.5, 4.99, 26.78], [4.48, 3.21, 27.34], [3.06, 6.44, 26.99], [4.98, 9.27, 28.09], [3.09, 0.1, 27.15], [4.49, 1.38, 27.5], [4.54, 7.69, 27.12], [2.99, 5.2, 39.17], [5.77, 5.2, 39.17], [4.38, 7.2, 39.25], [5.91, 7.2, 37.28], [2.84, 7.2, 37.28], [1.37, 5.21, 37.4], [2.88, 5.21, 35.37], [5.87, 5.2, 35.37], [4.37, 7.21, 35.38], [5.88, 7.19, 33.45], [2.85, 7.19, 33.46], [1.37, 5.18, 33.44], [2.9, 5.22, 31.53], [5.84, 5.22, 31.53], [4.33, 7.2, 31.49], [5.87, 7.23, 29.62], [2.76, 7.23, 29.61], [1.36, 5.27, 29.59], [2.99, 9.2, 39.17], [5.77, 9.2, 39.17], [4.38, 11.2, 39.25], [5.91, 11.2, 37.28], [2.84, 11.2, 37.28], [1.37, 9.21, 37.4], [2.88, 9.21, 35.37], [5.87, 9.2, 35.37], [4.37, 11.21, 35.38], [5.88, 11.24, 33.43], [2.86, 11.23, 33.43], [1.36, 9.21, 33.46], [2.88, 9.2, 31.58], [5.77, 9.21, 31.61], [4.36, 11.25, 31.45], [5.92, 11.15, 29.59], [2.8, 11.12, 29.57], [1.27, 9.18, 29.76], [2.99, 1.2, 39.17], [5.77, 1.2, 39.17], [4.38, 3.2, 39.25], [5.91, 3.2, 37.28], [2.84, 3.2, 37.28], [1.37, 1.21, 37.4], [2.88, 1.21, 35.37], [5.87, 1.2, 35.37], [4.37, 3.21, 35.38], [5.88, 3.19, 33.41], [2.88, 3.19, 33.4], [1.38, 1.22, 33.4], [2.89, 1.2, 31.42], [5.9, 1.21, 31.43], [4.39, 3.17, 31.41], [-0.02, 3.3, 29.56], [2.83, 3.33, 29.55], [1.41, 1.22, 29.41]], "largest_force_eV_per_A": 0.06}, "run_times": ["structure search with the learned potential PET-MAD and D3 (198 atoms): 530 s on 16 vCPUs (AMD EPYC).", "r²SCAN+rVV10 potentials and edges of a bulk crystal in our DFT code (8 atoms): 10 s on 16 vCPUs (Intel Xeon).", "HSE06 band edges of a bulk crystal in our DFT code (8 atoms): 15 s on 16 vCPUs (AMD EPYC).", "r²SCAN+rVV10 relaxation of a slab in our DFT code (198 atoms): 3,456 s on 60 vCPUs (Intel Xeon).", "r²SCAN+rVV10 single point of a slab in our DFT code (198 atoms): 465 s on 60 vCPUs (AMD EPYC).", "r²SCAN+rVV10 relaxation of a slab in our DFT code, 2 runs (54 to 144 atoms): 79 to 744 s each on 16 vCPUs (AMD EPYC).", "r²SCAN+rVV10 single point of a slab in our DFT code, 2 runs (54 to 144 atoms): 47 to 422 s each on 16 vCPUs (Intel Xeon)."]}